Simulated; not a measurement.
{"material": "F-43m AlAs(110) on Pm-3m SrTiO₃(110)", "family": "junctions of semiconductors and insulators", "design": {"substrate": "SrTiO3", "film": "AlAs", "fit": 1}, "method": "One abrupt interface between two stoichiometric slabs in vacuum, at 0 K, with the film strained to the substrate. Indices are on the axes of each space group's standard setting. Each crystal was relaxed beforehand in r²SCAN+rVV10 in VASP. The learned potential PET-MAD ranked its faces and endings, and with D3 chose the arrangement, and but for magnetic metals and some other magnets set the film's thinning and inner displacements and each slab's far face, which DFT holds as they are. r²SCAN+rVV10 in our DFT code (PAW, 480 eV, dipole correction) relaxed up to 6 Å on each side of the interface, and the same atoms of each slab alone, for up to three pairs of endings. The values are those of the pair with the highest work of separation less the cost of its two cuts, which is the potential's less what the bare slabs gain in DFT. Band edges are those of the unstrained bulk crystals in HSE06, plus any spin–orbit shift from r²SCAN in VASP, lined up by the atoms' potentials in each slab's middle, and followed to the interface along any field there.", "check_against_measurements": {"summary": "The valence offsets were compared with published measurements on 103 pairs, whatever face was measured, and the conduction offsets on 40, many of them derived from measured gaps. They were 0.91 and 0.93 eV off (root mean square). Half of the valence offsets were within 0.38 eV, but 19 missed by over 1 eV, and the worst by 3.9 eV. Sorted afterwards, those with a face that is said to be made neutral by a partly filled plane, or with a warning of a field, did no better than predicting no change, and those with a gap of over 6 eV were about 1.2 eV off. The work and the dipole are unchecked. About a fifth of the library was added after this comparison: most of its magnets, ordered alloys and semimetals, every crystal of over 24 atoms, and those with Pr, Nd or a noble gas.", "properties": {"valence offset": {"bar": "missed, with a mean error in a change of 0.92 eV, against a bar of 0.35 and 1.76 for predicting no change", "least_change_taken_as_resolved": "0.95 eV"}, "conduction offset": {"bar": "missed, with a mean error in a change of 0.70 eV, against a bar of 0.35 and 1.42 for predicting no change", "least_change_taken_as_resolved": "0.95 eV"}}}, "known_limit": "Our DFT code often warns that a k-mesh, which is shifted off Γ, lacks the crystal's symmetry. For 107 bulk crystals with that warning, the HSE06 gaps were within 0.1 eV of VASP's. Its effect on the slabs is untested.", "warnings": ["Nothing tests how far the two crystals would react in time, or whether this interface could be grown. Other faces, endings or oxygen contents can give very different values."], "caution": "Some of these results are doubtful; see the notes after them.", "substrate": {"formula": "SrTiO3", "space_group": "Pm-3m", "lattice_lengths_A": [3.902, 3.902, 3.902], "face": "(110)", "cells_in_the_ending": 1, "outer_planes_before_relaxing": "O, SrTiO at 1.4 Å, O₂ at 2.8 Å (the cut goes through a plane of O₂, and leaves it partly filled, with O)", "on_the_relaxed_bare_face": "each element's outermost atom lies at a depth of 0.0 Å for O, 1.0 Å for Ti and 1.0 Å for Sr", "hse06_gap_eV": 3.34, "r2scan_rvv10_gap_without_spin_orbit_coupling_eV": 2.27, "spin_orbit_coupling_included": true, "bare_ionisation_energy_eV": 7.16, "bare_electron_affinity_eV": 3.83}, "film": {"formula": "AlAs", "space_group": "F-43m", "lattice_lengths_A": [5.667, 5.667, 5.667], "face": "(110)", "cells_in_the_ending": 1, "outer_planes_before_relaxing": "AlAs, AlAs at 2.0 Å", "on_the_relaxed_bare_face": "each element's outermost atom lies at a depth of 0.0 Å for As and 0.7 Å for Al", "note": "The lattice lengths are the unstrained crystal's, and the bare levels the strained film's.", "hse06_gap_eV": 1.98, "r2scan_rvv10_gap_without_spin_orbit_coupling_eV": 1.76, "spin_orbit_coupling_included": true, "bare_ionisation_energy_eV": 5.64, "bare_electron_affinity_eV": 3.66}, "fit": "1 cell of AlAs(110) on 1 of SrTiO₃(110), with [1-10] along [001], in 21.5 Å² and 53 atoms; the film is strained by −2.6% and −2.6% in the plane and +1.7% along its normal", "values": {"valence_offset_eV": 3.17, "conduction_offset_eV": 1.81, "work_of_separation_J_per_m2": 1.67, "shortest_distance_across_A": 1.82, "interface_dipole_eV": 1.64, "alignment": "staggered (type II), with the lower conduction edge in SrTiO₃ and the higher valence edge in AlAs"}, "standard_errors": {"valence_offset_eV": 0.2, "conduction_offset_eV": 0.2, "interface_dipole_eV": 0.2}, "definitions": {"valence_offset_eV": "The film's valence edge less the substrate's.", "conduction_offset_eV": "The film's conduction edge less the substrate's.", "work_of_separation_J_per_m2": "The energy to part the interface into two relaxed slabs, with the film still strained.", "shortest_distance_across_A": "The shortest distance between an atom of the substrate and one of the film.", "interface_dipole_eV": "How far joining raises the film's levels against the substrate's, from where a common vacuum level puts them.", "standard_errors": "Rough allowances for tied endings, a field in a slab, charge in r²SCAN's bands or a semimetal's gap on the k-mesh. They aren't statistical, and leave out the method's own error."}, "search": ["the learned potential PET-MAD, with D3's dispersion, relaxed 32 placings, and has a work of separation of 1.77 J/m² for this one", "SrTiO₃ ends, before relaxing and in one cell of its face, in O, SrTiO at 1.4 Å, O₂ at 2.8 Å (the cut goes through a plane of O₂, and leaves it partly filled, with O)", "AlAs ends, before relaxing and in one cell of its face, in AlAs, AlAs at 2.0 Å"], "other_endings": [], "bonding": "shortest distance across 1.82 Å (Al–O, the film's atom first); contacts within 1.17 times their covalent radii and 0.7 Å of both atoms' shortest: Al–O 4.6 per nm² at 1.82 Å, As–Sr 4.6 per nm² at 3.11 Å", "structure": {"cell_A": [[3.902, 0.0, 0.0], [0.0, 5.518, 0.0], [0.0, 0.0, 50.4]], "symbols": "O Sr Ti O O O Sr Ti O O O Sr Ti O O O Sr Ti O O O Sr Ti O O O Sr Ti O O O Sr Ti O O Al As Al As Al As Al As Al As Al As Al As Al As Al As", "substrate_atoms": 35, "positions_from_the_learned_potential_A": [[1.95, 4.44, 6.74], [0.0, 0.07, 7.82], [1.95, 3.03, 7.77], [0.0, 2.6, 7.65], [1.95, 1.2, 9.06], [1.95, 3.96, 9.32], [0.0, 2.79, 10.59], [1.95, 0.07, 10.55], [0.0, 5.5, 10.56], [1.95, 4.14, 11.94], [1.95, 1.38, 11.94], [0.0, 0.0, 13.32], [1.95, 2.76, 13.32], [0.0, 2.76, 13.32], [1.95, 1.38, 14.7], [1.95, 4.14, 14.7], [0.0, 2.76, 16.08], [1.95, 0.0, 16.08], [0.0, 0.0, 16.08], [1.95, 4.14, 17.46], [1.95, 1.38, 17.46], [0.0, 0.0, 18.84], [1.95, 2.76, 18.84], [0.0, 2.76, 18.84], [1.96, 1.44, 20.35], [1.96, 4.19, 20.17], [3.89, 2.79, 21.48], [1.92, 0.0, 21.62], [0.01, 5.5, 21.61], [1.96, 3.87, 22.78], [1.97, 0.96, 23.31], [3.89, 5.3, 24.52], [1.88, 2.7, 24.15], [0.02, 2.62, 24.09], [1.98, 3.91, 25.6], [2.0, 2.68, 42.94], [0.05, 1.51, 43.66], [0.06, 0.38, 41.48], [2.01, 4.47, 41.34], [2.01, 3.11, 39.31], [0.06, 1.68, 39.37], [0.05, 0.37, 37.3], [2.01, 4.47, 37.3], [2.0, 3.13, 35.27], [0.05, 1.71, 35.27], [0.05, 0.37, 33.23], [2.01, 4.47, 33.23], [2.0, 3.13, 31.18], [0.05, 1.71, 31.21], [0.05, 0.39, 29.14], [2.0, 4.48, 29.18], [2.0, 3.05, 27.19], [0.05, 1.59, 27.08]], "relaxed_positions_A": [[1.95, 4.44, 6.74], [0.0, 0.07, 7.82], [1.95, 3.03, 7.77], [0.0, 2.6, 7.65], [1.95, 1.2, 9.06], [1.95, 3.96, 9.32], [0.0, 2.79, 10.59], [1.95, 0.07, 10.55], [0.0, 5.5, 10.56], [1.95, 4.14, 11.94], [1.95, 1.38, 11.94], [0.0, 0.0, 13.32], [1.95, 2.76, 13.32], [0.0, 2.76, 13.32], [1.95, 1.38, 14.7], [1.95, 4.14, 14.7], [0.0, 2.76, 16.08], [1.95, 0.0, 16.08], [0.0, 0.0, 16.08], [1.95, 4.14, 17.46], [1.95, 1.38, 17.46], [0.0, 0.0, 18.84], [1.95, 2.76, 18.84], [0.0, 2.76, 18.84], [1.95, 1.43, 20.32], [1.95, 4.19, 20.15], [3.89, 2.78, 21.49], [1.93, -0.0, 21.62], [0.01, 5.5, 21.59], [1.96, 3.87, 22.77], [1.96, 0.97, 23.28], [3.89, 5.32, 24.51], [1.9, 2.72, 24.16], [0.01, 2.63, 24.06], [1.97, 3.95, 25.58], [2.0, 2.67, 42.95], [0.05, 1.5, 43.67], [0.06, 0.38, 41.49], [2.01, 4.47, 41.35], [2.0, 3.1, 39.32], [0.05, 1.67, 39.38], [0.05, 0.36, 37.32], [2.0, 4.47, 37.32], [2.0, 3.12, 35.28], [0.05, 1.71, 35.28], [0.05, 0.36, 33.24], [2.0, 4.47, 33.24], [2.0, 3.13, 31.19], [0.05, 1.7, 31.2], [0.05, 0.4, 29.13], [2.0, 4.48, 29.17], [2.0, 3.08, 27.18], [0.05, 1.61, 27.04]], "largest_force_eV_per_A": 0.02}, "notes_on_the_results": {"warnings": ["The slab of SrTiO₃ carries a field, by which its levels are put 0.13 eV lower at the interface than in its middle. The values are less sure for that.", "SrTiO₃'s bare levels, and so the dipole, are those of its partly filled plane, and may be far from a real surface's. So may the line-up, where the crystals hardly bond.", "In r²SCAN's narrower gaps the two crystals' bands overlap, so charge that passes between them may make the offsets too small."]}, "run_times": ["structure search with the learned potential PET-MAD and D3 (53 atoms): 144 s on 16 vCPUs (AMD EPYC).", "r²SCAN+rVV10 potentials and edges of a bulk crystal in our DFT code, 2 runs (2 to 5 atoms): 4 s each on 16 vCPUs (AMD EPYC).", "HSE06 band edges of a bulk crystal in our DFT code, 2 runs (2 to 5 atoms): 5 to 6 s each on 16 vCPUs (AMD EPYC, Intel Xeon).", "r²SCAN+rVV10 relaxation of a slab in our DFT code, 3 runs (18 to 53 atoms): 24 to 148 s each on 16 vCPUs (AMD EPYC).", "r²SCAN+rVV10 single point of a slab in our DFT code, 3 runs (18 to 53 atoms): 7 to 38 s each on 16 vCPUs (AMD EPYC)."]}